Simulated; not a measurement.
{"series": "Adsorption of SiMe3(NMe2) on H-ended Si", "what_changes": "the face", "about": "These values are gathered from the members' own records, and the series may have further members that aren't given here. A pair of members is compared in the methods that have both. The methods disagree on it if two put it in opposite orders, each by more than any stated margin, and it's otherwise too close to tell if one is within that margin. Signs are counted likewise. A percentage is null where the mean size is within the margin. Agreement between methods doesn't show that they're right.", "quantities": [{"quantity": "adsorption energy, in eV", "methods_and_checks": ["Plane-wave PAW DFT, with one adsorbate in a periodic slab's cell. A learned potential proposed the poses, r²SCAN+rVV10 relaxed the best, and the other functionals took its lowest structure, which they relaxed again on metals and left as it was elsewhere, so another form may be lower in them. Each value is for the lowest structure found in which the adsorbate stays whole, counted from the clean slab and the free adsorbate, and is negative for binding. A member that reacted in every start, or in effect in its lowest structure, is missing. Reactions weren't searched for and no barrier was calculated, so a member with no remark on a lower product may be only metastable too. Members can also differ in their cell, as each one's coverage shows, and unlike surfaces in their slab's thickness and in how fully they're ended."], "members": [{"member": "Si(100)-(2×1), with one H on each dimer atom", "note": "0.8 per nm²; no bond to the surface; its class is unchecked against measurements", "r²SCAN+rVV10": -0.45, "rev-vdW-DF2": -0.45, "RPBE-D3": -0.41, "HSE06-D3": -0.55, "ωB97M-V": -0.53}, {"member": "Si(110), with one H on each top Si atom", "note": "0.8 per nm²; no bond to the surface; its class is unchecked against measurements", "r²SCAN+rVV10": -0.42, "rev-vdW-DF2": -0.44, "RPBE-D3": -0.43, "HSE06-D3": -0.53, "ωB97M-V": -0.53}, {"member": "Si(111), with one H on each top Si atom", "note": "0.9 per nm²; no bond to the surface; its class is unchecked against measurements", "r²SCAN+rVV10": -0.38, "rev-vdW-DF2": -0.41, "RPBE-D3": -0.4, "HSE06-D3": -0.51, "ωB97M-V": -0.45}], "agreement": {"margin": 0.05, "all methods": {"on_each_member's_sign": {"agree": 3, "disagree": 0}, "on_each_pair's_order": {"agree": 0, "disagree": 0, "too_close_to_tell": 3}}, "rev-vdW-DF2 against r²SCAN+rVV10": {"on_each_member's_sign": {"agree": 3, "disagree": 0}, "on_each_pair's_order": {"agree": 0, "disagree": 0, "too_close_to_tell": 3}, "mean_difference": -0.0167, "mean_absolute_difference_as_percent_of_the_mean_size": 4.0, "mean_absolute_difference_in_changes_between_members_as_percent_of_their_mean_size": null}, "RPBE-D3 against r²SCAN+rVV10": {"on_each_member's_sign": {"agree": 3, "disagree": 0}, "on_each_pair's_order": {"agree": 0, "disagree": 0, "too_close_to_tell": 3}, "mean_difference": 0.00333, "mean_absolute_difference_as_percent_of_the_mean_size": 5.6, "mean_absolute_difference_in_changes_between_members_as_percent_of_their_mean_size": null}, "HSE06-D3 against r²SCAN+rVV10": {"on_each_member's_sign": {"agree": 3, "disagree": 0}, "on_each_pair's_order": {"agree": 0, "disagree": 0, "too_close_to_tell": 3}, "mean_difference": -0.113, "mean_absolute_difference_as_percent_of_the_mean_size": 27.2, "mean_absolute_difference_in_changes_between_members_as_percent_of_their_mean_size": null}, "ωB97M-V against r²SCAN+rVV10": {"on_each_member's_sign": {"agree": 3, "disagree": 0}, "on_each_pair's_order": {"agree": 1, "disagree": 0, "too_close_to_tell": 2}, "mean_difference": -0.0867, "mean_absolute_difference_as_percent_of_the_mean_size": 20.8, "mean_absolute_difference_in_changes_between_members_as_percent_of_their_mean_size": null}}}]}